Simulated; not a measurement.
{"series": "Thermal ALD on Rh(111) from [RhCl(PF3)2]2", "what_changes": "the co-reactant", "about": "These values are gathered from the members' own records, and the series may have further members that aren't given here. A pair of members is compared in the methods that have both. The methods disagree on it if two put it in opposite orders, each by more than any stated margin, and it's otherwise too close to tell if one is within that margin. Signs are counted likewise. A percentage is null where the mean size is within the margin. Agreement between methods doesn't show that they're right.", "quantities": [{"quantity": "the lowest temperature at which the film grows, limited or not, in K", "methods_and_checks": ["Our own mean-field simulations of thermal ALD on one face of the film, every 25 °C from 50 to 650 °C, with rate constants from plane-wave DFT: rev-vdW-DF2's structures and vibrations, and each functional's single points. The model has only the film's own surface and buries free carbon only where a quantity says so, so it can miss the decomposition that ends a real window. It assumes that by-products never return, so that an uphill cycle can run, that a dose of Si or B limits itself, and that just one layer of a compound film can react in a cycle, and mixes freely. It also assumes that H and a co-reactant's own species don't crowd the precursor's, though in DFT's layers they do. Many windows rest on that, so a note gives rev-vdW-DF2's value with shared crowding where it differs. Each cycle has its own list of steps, whose choice can change a carbon-bearing precursor's growth hundreds of times, and decide whether there is any. A full layer can jam, since a step's products need their whole size in it, which can give a false lack of growth. Growth can be very sensitive to those sizes: making one residue 7% smaller cut one cycle's a hundredfold, and giving fragments that differ only in H their own sizes, in place of one, moved some onsets by over 200 K, in several functionals alike. Growth counts as the film's where it's near its composition, the precursor doesn't go on depositing with its residues, and no one foreign solid stays favoured, with over one atom a nm² of its foreign elements on the face, through all the doses (in unlimited growth, the precursor's) of the last cycle, or of most of the last ones where they swing. One usually is after some dose, so a real film may be impure. Growth doesn't count as self-limited where a longer dose of the precursor, or of a co-reactant with Al or Zn, was found to raise the deposit steeply, to several layers. All four functionals put every checked deposition from a halide, a carbonyl or RuO4 too far uphill, by about half of its enthalpy's mean size, so a lack of growth, or etching, may be false even where they agree. This model missed our pass mark against published processes (70% of each outcome right, and temperatures within 50 K, better than guessing their median and 75% in order). So did an earlier version, whose cases guided its changes. It ran at its own doses, on flat faces, and is fitted to no case, but wasn't built blind to any. Growth counted, self-limited or not, at any temperature that the paper tried, unless one foreign solid stayed favoured. The figures are rev-vdW-DF2's. Its new cases are too few for a pass. Of 6 processes that grew the metal, it grew it in 3, but all of those are just old cases with one more dose. In 6 that grew an oxide or a nitride, it grew no metal, but nothing else either. For 7 precursors, its temperatures of decomposition were a mean 219 K from the published ones (42% of the absolute temperature; +162 K with its sign), or 120 K (23%; +40 K) if their carbon can become graphite, against 85 K for guessing their median. Many of the published ones are only upper bounds, and one is disputed. On the old cases, which are no test of the changes, it grew the metal in 19 of the 24 that did (RPBE in 4, and rev-vdW-DF2 in 2 if every adsorbate crowds every other), and wrongly in 3 of the 11 that didn't. It was off by 78 K (16%; +58 K) in 18 lowest reported temperatures of growth, against 47 K for guessing, and by 267 K (50%; +255 K) in 8 of decomposition, or 126 K (24%; +37 K) with graphite, against 86 K. Temperatures outside 50 to 650 °C count as those ends, and without graphite 9 of the 15 precursors didn't decompose below 650 °C. Most of the processes that grew the metal burn the ligands of Ru, Rh or Ir, and none confirms the model's growth from a chloride, or of a silicide or an aluminide. The model also missed our pass mark on published processes for Co, Cu, Ni, Pt, W and four nitrides, with no silicide or aluminide among them. They were listed beforehand, but the model was then changed after runs on closely related cycles, and a few weren't calculated. In rev-vdW-DF2 it grew the metal in 13 of 15 that did (7 if every adsorbate crowds every other, and 4 in RPBE), though two of those were only a Cu precursor's own decomposition. The count stayed at 13 until more of nitrogen's steps were added, which made it 14, but that came after these results had been seen, so the gain is no test. It grew the metal in just 2 of 12 more that had been set aside as poorer tests. It grew a conducting nitride in 2 of 10 that did, and only from 450 °C. Of 28 that gave an oxide, another nitride or nothing, it wrongly grew the conductor in 11 (4 with that crowding), and nothing in 14. With O₂ or O₃ as the only co-reactant, all 12 processes of Co, Cu, Ni and W really gave oxides, but it gave the metal in 7. It was off by a mean 122 K (23% of the absolute temperature; +89 K with its sign) in 11 lowest reported temperatures of growth, most of all on the nitrides, against 79 K for guessing their median. In 11 temperatures of decomposition, many only bounds and none on Cu or Ni, it was off by 264 K (51%; +264 K), or 135 K (26%; +84 K) with graphite, against 66 K. Those figures count as 650 °C the 2 that didn't grow below that, and the 7 that didn't decompose (1 with graphite)."], "members": [{"member": "(CH3)2NNH2", "note": "None up to 923 K in rev-vdW-DF2, r²SCAN+rVV10 and optB88-vdW. With shared crowding, 548 K. The cycles already deposit from 473 K in rev-vdW-DF2 (solid C), 473 K in r²SCAN+rVV10 (solid C) and 473 K in optB88-vdW (solid C), and only the favouring of that solid keeps this from counting. How much of it would form wasn't calculated. RhCl3 (which is assumed to be as volatile as RhI3) leaves as fast as its vapour pressure in the model allows at 550 to 625 °C in r²SCAN+rVV10; 525 °C in optB88-vdW. That rate is an upper bound, and the pressure can be several powers of ten off, so any etching, onset or end of growth there is unsure.", "RPBE": 548.0}, {"member": "(CH3)3CNH2", "note": "RhCl3 (which is assumed to be as volatile as RhI3) leaves as fast as its vapour pressure in the model allows at 550 to 625 °C in r²SCAN+rVV10; 525 °C in optB88-vdW. That rate is an upper bound, and the pressure can be several powers of ten off, so any etching, onset or end of growth there is unsure. ", "rev-vdW-DF2": 623.0, "r²SCAN+rVV10": 673.0, "optB88-vdW": 623.0, "RPBE": 548.0}, {"member": "Al(CH3)3", "note": "None up to 923 K in rev-vdW-DF2, r²SCAN+rVV10, optB88-vdW and RPBE. The cycles already deposit from 473 K in rev-vdW-DF2 (solid C), 498 K in r²SCAN+rVV10 (solid C), 448 K in optB88-vdW (solid C) and 423 K in RPBE (solid C), and only the favouring of that solid keeps this from counting. How much of it would form wasn't calculated. That rate is an upper bound, and the pressure can be several powers of ten off, so any etching, onset or end of growth there is unsure. It may be saturated, since one layer of Al can reduce about 70 of a monohalide. Such swings need the model's uniform layer, and may not be real. Near or below the simulated amounts of CHC*, DFT's layers rebuild the face or react, so their saturation is unsure, and a real face may go on reacting."}, {"member": "AlH3(N(CH3)3)", "note": "None up to 923 K in rev-vdW-DF2, r²SCAN+rVV10 and optB88-vdW. With shared crowding, 398 K. The cycles already deposit from 323 K in rev-vdW-DF2 (solid AlCl3), 373 K in r²SCAN+rVV10 (solid C), 323 K in optB88-vdW (solid AlCl3) and 348 K in RPBE (solid RhAl), and only the favouring of that solid keeps this from counting. How much of it would form wasn't calculated. That rate is an upper bound, and the pressure can be several powers of ten off, so any etching, onset or end of growth there is unsure. Such swings need the model's uniform layer, and may not be real. Near or below the simulated amounts of AlCl*, DFT's layers rebuild the face or react, so their saturation is unsure, and a real face may go on reacting.", "RPBE": 423.0}, {"member": "B2H6", "note": "With shared crowding, 473 K. The cycles already deposit from 323 K in rev-vdW-DF2 (solid Rh5B4), 373 K in r²SCAN+rVV10 (solid Rh5B4), 323 K in optB88-vdW (solid Rh5B4) and 323 K in RPBE (solid Rh5B4), and only the favouring of that solid keeps this from counting. How much of it would form wasn't calculated. The model keeps such atoms on top, for another dose to remove, so a real film may be less pure, or that solid. RhCl3 (which is assumed to be as volatile as RhI3) leaves as fast as its vapour pressure in the model allows at 550 to 625 °C in r²SCAN+rVV10; 525 °C in optB88-vdW. That rate is an upper bound, and the pressure can be several powers of ten off, so any etching, onset or end of growth there is unsure. It may be saturated, since one layer of Si or B can reduce about 70. Near or below the simulated amounts of B*, DFT's layers rebuild the face or react, so their saturation is unsure, and a real face may go on reacting.", "rev-vdW-DF2": 348.0, "r²SCAN+rVV10": 473.0, "optB88-vdW": 348.0, "RPBE": 373.0}, {"member": "CH3CH(CH3)OH", "note": "RhCl3 (which is assumed to be as volatile as RhI3) leaves as fast as its vapour pressure in the model allows at 550 to 625 °C in r²SCAN+rVV10; 525 °C in optB88-vdW. That rate is an upper bound, and the pressure can be several powers of ten off, so any etching, onset or end of growth there is unsure.", "rev-vdW-DF2": 623.0, "r²SCAN+rVV10": 673.0, "optB88-vdW": 623.0, "RPBE": 548.0}, {"member": "CH3CH2I and then H2", "note": "Perhaps lower in RPBE. RhCl3 (which is assumed to be as volatile as RhI3) leaves as fast as its vapour pressure in the model allows at 550 to 625 °C in r²SCAN+rVV10; 525 °C in optB88-vdW. That rate is an upper bound, and the pressure can be several powers of ten off, so any etching, onset or end of growth there is unsure.", "rev-vdW-DF2": 373.0, "r²SCAN+rVV10": 398.0, "optB88-vdW": 373.0, "RPBE": 323.0}, {"member": "CH3CH2OH", "note": "RhCl3 (which is assumed to be as volatile as RhI3) leaves as fast as its vapour pressure in the model allows at 550 to 625 °C in r²SCAN+rVV10; 525 °C in optB88-vdW. That rate is an upper bound, and the pressure can be several powers of ten off, so any etching, onset or end of growth there is unsure.", "rev-vdW-DF2": 623.0, "r²SCAN+rVV10": 673.0, "optB88-vdW": 623.0, "RPBE": 548.0}, {"member": "CH3OH", "note": "RhCl3 (which is assumed to be as volatile as RhI3) leaves as fast as its vapour pressure in the model allows at 550 to 625 °C in r²SCAN+rVV10; 525 °C in optB88-vdW. That rate is an upper bound, and the pressure can be several powers of ten off, so any etching, onset or end of growth there is unsure. Growth counts as self-limited at 425 to 450 °C in r²SCAN+rVV10, though it's unlimited at a lower temperature. Only thresholds tell the two apart, so it may still rise in step with the dose.", "rev-vdW-DF2": 623.0, "r²SCAN+rVV10": 673.0, "optB88-vdW": 623.0, "RPBE": 548.0}, {"member": "H2", "note": "Perhaps lower in RPBE. RhCl3 (which is assumed to be as volatile as RhI3) leaves as fast as its vapour pressure in the model allows at 550 to 625 °C in r²SCAN+rVV10; 525 °C in optB88-vdW. That rate is an upper bound, and the pressure can be several powers of ten off, so any etching, onset or end of growth there is unsure.", "rev-vdW-DF2": 373.0, "r²SCAN+rVV10": 398.0, "optB88-vdW": 373.0, "RPBE": 323.0}, {"member": "H2O", "note": "The cycles already deposit from 673 K in rev-vdW-DF2 (solid RhO2), 723 K in r²SCAN+rVV10 (solid Rh2O3) and 648 K in optB88-vdW (solid RhO2), and only the favouring of that solid keeps this from counting. How much of it would form wasn't calculated. RhCl3 (which is assumed to be as volatile as RhI3) leaves as fast as its vapour pressure in the model allows at 550 to 625 °C in r²SCAN+rVV10; 525 °C in optB88-vdW. That rate is an upper bound, and the pressure can be several powers of ten off, so any etching, onset or end of growth there is unsure. ", "rev-vdW-DF2": 773.0, "r²SCAN+rVV10": 923.0, "optB88-vdW": 823.0, "RPBE": 548.0}, {"member": "H2O2", "note": "The cycles already deposit from 698 K in rev-vdW-DF2 (solid RhO2) and 698 K in optB88-vdW (solid RhO2), and only the favouring of that solid keeps this from counting. How much of it would form wasn't calculated. RhCl3 (which is assumed to be as volatile as RhI3) leaves as fast as its vapour pressure in the model allows at 550 to 625 °C in r²SCAN+rVV10; 525 °C in optB88-vdW. That rate is an upper bound, and the pressure can be several powers of ten off, so any etching, onset or end of growth there is unsure. Such swings need the model's uniform layer, and may not be real. At 150 to 200 °C in r²SCAN+rVV10 the face grows under a layer of RhCl3*, whose volatility is assumed and whose size is rough, so that growth may be false.", "rev-vdW-DF2": 748.0, "r²SCAN+rVV10": 423.0, "optB88-vdW": 798.0, "RPBE": 698.0}, {"member": "HCHO", "note": "With shared crowding, 448 K. RhCl3 (which is assumed to be as volatile as RhI3) leaves as fast as its vapour pressure in the model allows at 550 to 625 °C in r²SCAN+rVV10; 525 °C in optB88-vdW. That rate is an upper bound, and the pressure can be several powers of ten off, so any etching, onset or end of growth there is unsure.", "rev-vdW-DF2": 398.0, "r²SCAN+rVV10": 448.0, "optB88-vdW": 373.0, "RPBE": 398.0}, {"member": "HCOOH", "note": "With shared crowding, 498 K. RhCl3 (which is assumed to be as volatile as RhI3) leaves as fast as its vapour pressure in the model allows at 550 to 625 °C in r²SCAN+rVV10; 525 °C in optB88-vdW. That rate is an upper bound, and the pressure can be several powers of ten off, so any etching, onset or end of growth there is unsure.", "rev-vdW-DF2": 398.0, "r²SCAN+rVV10": 448.0, "optB88-vdW": 398.0, "RPBE": 548.0}, {"member": "HI and then H2", "note": "Perhaps lower in rev-vdW-DF2 and RPBE. With shared crowding, 498 K. At 150 °C rev-vdW-DF2 favours solid RhI3 after HI, by 0.06 eV an atom. The model keeps such atoms on top, for another dose to remove, so a real film may be less pure, or that solid. RhCl3 (which is assumed to be as volatile as RhI3) leaves as fast as its vapour pressure in the model allows at 550 to 625 °C in r²SCAN+rVV10; 525 °C in optB88-vdW. That rate is an upper bound, and the pressure can be several powers of ten off, so any etching, onset or end of growth there is unsure. At 50 °C in rev-vdW-DF2 the face grows under a layer of RhCl3*, whose volatility is assumed and whose size is rough, so that growth may be false.", "rev-vdW-DF2": 323.0, "r²SCAN+rVV10": 348.0, "optB88-vdW": 348.0, "RPBE": 323.0}, {"member": "N2H4", "note": "With shared crowding, 523 K. RhCl3 (which is assumed to be as volatile as RhI3) leaves as fast as its vapour pressure in the model allows at 550 to 625 °C in r²SCAN+rVV10; 525 °C in optB88-vdW. That rate is an upper bound, and the pressure can be several powers of ten off, so any etching, onset or end of growth there is unsure.", "rev-vdW-DF2": 423.0, "r²SCAN+rVV10": 448.0, "optB88-vdW": 448.0, "RPBE": 548.0}, {"member": "N2O", "note": "The cycles already deposit from 698 K in rev-vdW-DF2 (solid RhO2) and 698 K in optB88-vdW (solid RhO2), and only the favouring of that solid keeps this from counting. How much of it would form wasn't calculated. RhCl3 (which is assumed to be as volatile as RhI3) leaves as fast as its vapour pressure in the model allows at 550 to 625 °C in r²SCAN+rVV10; 525 °C in optB88-vdW. That rate is an upper bound, and the pressure can be several powers of ten off, so any etching, onset or end of growth there is unsure. ", "rev-vdW-DF2": 748.0, "r²SCAN+rVV10": 773.0, "optB88-vdW": 773.0, "RPBE": 548.0}, {"member": "NH3", "note": "With shared crowding, 623 K. Its outcome depends on steps whose tops weren't found. RhCl3 (which is assumed to be as volatile as RhI3) leaves as fast as its vapour pressure in the model allows at 550 to 625 °C in r²SCAN+rVV10; 525 °C in optB88-vdW. That rate is an upper bound, and the pressure can be several powers of ten off, so any etching, onset or end of growth there is unsure.", "rev-vdW-DF2": 548.0, "r²SCAN+rVV10": 573.0, "optB88-vdW": 548.0, "RPBE": 548.0}, {"member": "NH3 and then H2", "note": "Perhaps lower in RPBE. RhCl3 (which is assumed to be as volatile as RhI3) leaves as fast as its vapour pressure in the model allows at 550 to 625 °C in r²SCAN+rVV10; 525 °C in optB88-vdW. That rate is an upper bound, and the pressure can be several powers of ten off, so any etching, onset or end of growth there is unsure.", "rev-vdW-DF2": 373.0, "r²SCAN+rVV10": 398.0, "optB88-vdW": 373.0, "RPBE": 323.0}, {"member": "O2", "note": "None up to 923 K in RPBE. The cycles already deposit from 698 K in rev-vdW-DF2 (solid RhO2) and 698 K in optB88-vdW (solid RhO2), and only the favouring of that solid keeps this from counting. How much of it would form wasn't calculated. That rate is an upper bound, and the pressure can be several powers of ten off, so any etching, onset or end of growth there is unsure. Up to 400 °C the film is etched as RhO2 in only some functionals (375 to 400 °C in RPBE), so that may be their error. At 375 °C that gas's vapour pressure is about 1e-17 Pa in rev-vdW-DF2, 1e-23 Pa in r²SCAN+rVV10, 1e-18 Pa in optB88-vdW and 1e-5 Pa in RPBE.", "rev-vdW-DF2": 748.0, "r²SCAN+rVV10": 773.0, "optB88-vdW": 798.0}, {"member": "O2 and then CH3OH", "note": "None up to 923 K in RPBE. With shared crowding, 723 K. The cycles already deposit from 673 K in optB88-vdW (solid RhO2), and only the favouring of that solid keeps this from counting. How much of it would form wasn't calculated. That rate is an upper bound, and the pressure can be several powers of ten off, so any etching, onset or end of growth there is unsure. Up to 400 °C the film is etched as RhO2 in only some functionals (375 to 400 °C in RPBE), so that may be their error. At 375 °C that gas's vapour pressure is about 1e-17 Pa in rev-vdW-DF2, 1e-23 Pa in r²SCAN+rVV10, 1e-18 Pa in optB88-vdW and 1e-5 Pa in RPBE.", "rev-vdW-DF2": 698.0, "r²SCAN+rVV10": 748.0, "optB88-vdW": 698.0}, {"member": "O2 and then H2", "note": "With shared crowding, 373 K. At 250 °C rev-vdW-DF2 favours solid RhO2 after O2, by 0.36 eV an atom. The model keeps such atoms on top, for another dose to remove, so a real film may be less pure, or that solid. That rate is an upper bound, and the pressure can be several powers of ten off, so any etching, onset or end of growth there is unsure. Such swings need the model's uniform layer, and may not be real.", "rev-vdW-DF2": 348.0, "r²SCAN+rVV10": 373.0, "optB88-vdW": 373.0, "RPBE": 348.0}, {"member": "O2 and then NH3", "note": "With shared crowding, 673 K. The model keeps such atoms on top, for another dose to remove, so a real film may be less pure, or that solid. That rate is an upper bound, and the pressure can be several powers of ten off, so any etching, onset or end of growth there is unsure.", "rev-vdW-DF2": 573.0, "r²SCAN+rVV10": 573.0, "optB88-vdW": 523.0, "RPBE": 698.0}, {"member": "O3", "note": "The cycles already deposit from 723 K in rev-vdW-DF2 (solid RhO2) and 698 K in optB88-vdW (solid RhO2), and only the favouring of that solid keeps this from counting. How much of it would form wasn't calculated. That rate is an upper bound, and the pressure can be several powers of ten off, so any etching, onset or end of growth there is unsure.", "rev-vdW-DF2": 748.0, "r²SCAN+rVV10": 773.0, "optB88-vdW": 798.0, "RPBE": 698.0}, {"member": "O3 and then H2", "note": "With shared crowding, 473 K. At 250 °C rev-vdW-DF2 favours solid RhO2 after O3, by 1.26 eV an atom. The model keeps such atoms on top, for another dose to remove, so a real film may be less pure, or that solid. RhCl3 (which is assumed to be as volatile as RhI3) leaves as fast as its vapour pressure in the model allows at 550 to 625 °C in r²SCAN+rVV10; 525 °C in optB88-vdW. That rate is an upper bound, and the pressure can be several powers of ten off, so any etching, onset or end of growth there is unsure. Such swings need the model's uniform layer, and may not be real.", "rev-vdW-DF2": 348.0, "r²SCAN+rVV10": 373.0, "optB88-vdW": 373.0, "RPBE": 348.0}, {"member": "Si2H6", "note": "None up to 923 K in rev-vdW-DF2, r²SCAN+rVV10 and optB88-vdW. The cycles already deposit from 323 K in rev-vdW-DF2 (solid RhSi), 323 K in r²SCAN+rVV10 (solid RhSi), 323 K in optB88-vdW (solid RhSi) and 323 K in RPBE (solid Rh2Si), and only the favouring of that solid keeps this from counting. How much of it would form wasn't calculated. RhCl3 (which is assumed to be as volatile as RhI3) leaves as fast as its vapour pressure in the model allows at 550 to 625 °C in r²SCAN+rVV10; 525 °C in optB88-vdW. That rate is an upper bound, and the pressure can be several powers of ten off, so any etching, onset or end of growth there is unsure. It may be saturated, since one layer of Si or B can reduce about 70.", "RPBE": 573.0}, {"member": "SiH4", "note": "None up to 923 K in rev-vdW-DF2, r²SCAN+rVV10 and optB88-vdW. The cycles already deposit from 323 K in rev-vdW-DF2 (solid RhSi), 323 K in r²SCAN+rVV10 (solid RhSi), 323 K in optB88-vdW (solid RhSi) and 323 K in RPBE (solid RhSi), and only the favouring of that solid keeps this from counting. How much of it would form wasn't calculated. RhCl3 (which is assumed to be as volatile as RhI3) leaves as fast as its vapour pressure in the model allows at 550 to 625 °C in r²SCAN+rVV10; 525 °C in optB88-vdW. That rate is an upper bound, and the pressure can be several powers of ten off, so any etching, onset or end of growth there is unsure. It may be saturated, since one layer of Si or B can reduce about 70. Only thresholds tell the two apart, so it may still rise in step with the dose. At 50 °C in RPBE the cycles don't settle, but swing, and their mean is given. Such swings need the model's uniform layer, and may not be real.", "RPBE": 573.0}, {"member": "Zn(C2H5)2", "note": "None up to 923 K in rev-vdW-DF2, r²SCAN+rVV10, optB88-vdW and RPBE. The cycles already deposit from 498 K in rev-vdW-DF2 (solid C), 923 K in r²SCAN+rVV10 (solid C), 473 K in optB88-vdW (solid C) and 448 K in RPBE (solid C), and only the favouring of that solid keeps this from counting. How much of it would form wasn't calculated. RhCl3 (which is assumed to be as volatile as RhI3) or Zn leaves as fast as its vapour pressure in the model allows at 200 to 650 °C in r²SCAN+rVV10; 525 °C in optB88-vdW. That rate is an upper bound, and the pressure can be several powers of ten off, so any etching, onset or end of growth there is unsure. It may be saturated, since one layer of Zn can reduce about 45 of a monohalide. Only thresholds tell the two apart, so it may still rise in step with the dose. Near or below the simulated amounts of CHC*, DFT's layers rebuild the face or react, so their saturation is unsure, and a real face may go on reacting."}, {"member": "chd", "note": "With shared crowding, none. RhCl3 (which is assumed to be as volatile as RhI3) leaves as fast as its vapour pressure in the model allows at 550 to 625 °C in r²SCAN+rVV10; 525 °C in optB88-vdW. That rate is an upper bound, and the pressure can be several powers of ten off, so any etching, onset or end of growth there is unsure. Such swings need the model's uniform layer, and may not be real.", "rev-vdW-DF2": 348.0, "r²SCAN+rVV10": 398.0, "optB88-vdW": 348.0, "RPBE": 548.0}], "agreement": {"margin": 25.0, "all methods but RPBE": {"on_each_member's_sign": {"agree": 23, "disagree": 0}, "on_each_pair's_order": {"agree": 172, "disagree": 8, "too_close_to_tell": 73}}, "all methods": {"on_each_member's_sign": {"agree": 23, "disagree": 0}, "on_each_pair's_order": {"agree": 128, "disagree": 19, "too_close_to_tell": 106}}, "r²SCAN+rVV10 against rev-vdW-DF2": {"on_each_member's_sign": {"agree": 23, "disagree": 0}, "on_each_pair's_order": {"agree": 181, "disagree": 8, "too_close_to_tell": 64}, "mean_difference": 27.2, "mean_absolute_difference_as_percent_of_the_mean_size": 10.5, "mean_absolute_difference_in_changes_between_members_as_percent_of_their_mean_size": 31.5}, "optB88-vdW against rev-vdW-DF2": {"on_each_member's_sign": {"agree": 23, "disagree": 0}, "on_each_pair's_order": {"agree": 192, "disagree": 0, "too_close_to_tell": 61}, "mean_difference": 10.9, "mean_absolute_difference_as_percent_of_the_mean_size": 3.3, "mean_absolute_difference_in_changes_between_members_as_percent_of_their_mean_size": 13.8}, "RPBE against rev-vdW-DF2": {"on_each_member's_sign": {"agree": 21, "disagree": 0}, "on_each_pair's_order": {"agree": 113, "disagree": 7, "too_close_to_tell": 90}, "mean_difference": -16.7, "mean_absolute_difference_as_percent_of_the_mean_size": 15.0, "mean_absolute_difference_in_changes_between_members_as_percent_of_their_mean_size": 61.7}}}, {"quantity": "the width of the film's window of self-limited growth up to 400 °C, in K (25 for each temperature in it)", "methods_and_checks": ["Our own mean-field simulations of thermal ALD on one face of the film, every 25 °C from 50 to 650 °C, with rate constants from plane-wave DFT: rev-vdW-DF2's structures and vibrations, and each functional's single points. The model has only the film's own surface and buries free carbon only where a quantity says so, so it can miss the decomposition that ends a real window. It assumes that by-products never return, so that an uphill cycle can run, that a dose of Si or B limits itself, and that just one layer of a compound film can react in a cycle, and mixes freely. It also assumes that H and a co-reactant's own species don't crowd the precursor's, though in DFT's layers they do. Many windows rest on that, so a note gives rev-vdW-DF2's value with shared crowding where it differs. Each cycle has its own list of steps, whose choice can change a carbon-bearing precursor's growth hundreds of times, and decide whether there is any. A full layer can jam, since a step's products need their whole size in it, which can give a false lack of growth. Growth can be very sensitive to those sizes: making one residue 7% smaller cut one cycle's a hundredfold, and giving fragments that differ only in H their own sizes, in place of one, moved some onsets by over 200 K, in several functionals alike. Growth counts as the film's where it's near its composition, the precursor doesn't go on depositing with its residues, and no one foreign solid stays favoured, with over one atom a nm² of its foreign elements on the face, through all the doses (in unlimited growth, the precursor's) of the last cycle, or of most of the last ones where they swing. One usually is after some dose, so a real film may be impure. Growth doesn't count as self-limited where a longer dose of the precursor, or of a co-reactant with Al or Zn, was found to raise the deposit steeply, to several layers. All four functionals put every checked deposition from a halide, a carbonyl or RuO4 too far uphill, by about half of its enthalpy's mean size, so a lack of growth, or etching, may be false even where they agree. This model missed our pass mark against published processes (70% of each outcome right, and temperatures within 50 K, better than guessing their median and 75% in order). So did an earlier version, whose cases guided its changes. It ran at its own doses, on flat faces, and is fitted to no case, but wasn't built blind to any. Growth counted, self-limited or not, at any temperature that the paper tried, unless one foreign solid stayed favoured. The figures are rev-vdW-DF2's. Its new cases are too few for a pass. Of 6 processes that grew the metal, it grew it in 3, but all of those are just old cases with one more dose. In 6 that grew an oxide or a nitride, it grew no metal, but nothing else either. For 7 precursors, its temperatures of decomposition were a mean 219 K from the published ones (42% of the absolute temperature; +162 K with its sign), or 120 K (23%; +40 K) if their carbon can become graphite, against 85 K for guessing their median. Many of the published ones are only upper bounds, and one is disputed. On the old cases, which are no test of the changes, it grew the metal in 19 of the 24 that did (RPBE in 4, and rev-vdW-DF2 in 2 if every adsorbate crowds every other), and wrongly in 3 of the 11 that didn't. It was off by 78 K (16%; +58 K) in 18 lowest reported temperatures of growth, against 47 K for guessing, and by 267 K (50%; +255 K) in 8 of decomposition, or 126 K (24%; +37 K) with graphite, against 86 K. Temperatures outside 50 to 650 °C count as those ends, and without graphite 9 of the 15 precursors didn't decompose below 650 °C. Most of the processes that grew the metal burn the ligands of Ru, Rh or Ir, and none confirms the model's growth from a chloride, or of a silicide or an aluminide. The model also missed our pass mark on published processes for Co, Cu, Ni, Pt, W and four nitrides, with no silicide or aluminide among them. They were listed beforehand, but the model was then changed after runs on closely related cycles, and a few weren't calculated. In rev-vdW-DF2 it grew the metal in 13 of 15 that did (7 if every adsorbate crowds every other, and 4 in RPBE), though two of those were only a Cu precursor's own decomposition. The count stayed at 13 until more of nitrogen's steps were added, which made it 14, but that came after these results had been seen, so the gain is no test. It grew the metal in just 2 of 12 more that had been set aside as poorer tests. It grew a conducting nitride in 2 of 10 that did, and only from 450 °C. Of 28 that gave an oxide, another nitride or nothing, it wrongly grew the conductor in 11 (4 with that crowding), and nothing in 14. With O₂ or O₃ as the only co-reactant, all 12 processes of Co, Cu, Ni and W really gave oxides, but it gave the metal in 7. It was off by a mean 122 K (23% of the absolute temperature; +89 K with its sign) in 11 lowest reported temperatures of growth, most of all on the nitrides, against 79 K for guessing their median. In 11 temperatures of decomposition, many only bounds and none on Cu or Ni, it was off by 264 K (51%; +264 K), or 135 K (26%; +84 K) with graphite, against 66 K. Those figures count as 650 °C the 2 that didn't grow below that, and the 7 that didn't decompose (1 with graphite)."], "members": [{"member": "(CH3)2NNH2", "note": "With shared crowding, 150 K. RhCl3 (which is assumed to be as volatile as RhI3) leaves as fast as its vapour pressure in the model allows at 550 to 625 °C in r²SCAN+rVV10; 525 °C in optB88-vdW. That rate is an upper bound, and the pressure can be several powers of ten off, so any etching, onset or end of growth there is unsure.", "rev-vdW-DF2": 0.0, "r²SCAN+rVV10": 0.0, "optB88-vdW": 0.0, "RPBE": 0.0}, {"member": "(CH3)3CNH2", "note": "RhCl3 (which is assumed to be as volatile as RhI3) leaves as fast as its vapour pressure in the model allows at 550 to 625 °C in r²SCAN+rVV10; 525 °C in optB88-vdW. That rate is an upper bound, and the pressure can be several powers of ten off, so any etching, onset or end of growth there is unsure. ", "rev-vdW-DF2": 0.0, "r²SCAN+rVV10": 0.0, "optB88-vdW": 0.0, "RPBE": 0.0}, {"member": "Al(CH3)3", "note": "That rate is an upper bound, and the pressure can be several powers of ten off, so any etching, onset or end of growth there is unsure. It may be saturated, since one layer of Al can reduce about 70 of a monohalide. Such swings need the model's uniform layer, and may not be real. Near or below the simulated amounts of CHC*, DFT's layers rebuild the face or react, so their saturation is unsure, and a real face may go on reacting.", "rev-vdW-DF2": 0.0, "r²SCAN+rVV10": 0.0, "optB88-vdW": 0.0, "RPBE": 0.0}, {"member": "AlH3(N(CH3)3)", "note": "With shared crowding, 25 K. That rate is an upper bound, and the pressure can be several powers of ten off, so any etching, onset or end of growth there is unsure. Such swings need the model's uniform layer, and may not be real. Near or below the simulated amounts of AlCl*, DFT's layers rebuild the face or react, so their saturation is unsure, and a real face may go on reacting.", "rev-vdW-DF2": 0.0, "r²SCAN+rVV10": 0.0, "optB88-vdW": 0.0, "RPBE": 0.0}, {"member": "B2H6", "note": "With shared crowding, 0 K. The model keeps such atoms on top, for another dose to remove, so a real film may be less pure, or that solid. RhCl3 (which is assumed to be as volatile as RhI3) leaves as fast as its vapour pressure in the model allows at 550 to 625 °C in r²SCAN+rVV10; 525 °C in optB88-vdW. That rate is an upper bound, and the pressure can be several powers of ten off, so any etching, onset or end of growth there is unsure. It may be saturated, since one layer of Si or B can reduce about 70. Near or below the simulated amounts of B*, DFT's layers rebuild the face or react, so their saturation is unsure, and a real face may go on reacting.", "r²SCAN+rVV10": 0.0, "RPBE": 0.0}, {"member": "CH3CH(CH3)OH", "note": "RhCl3 (which is assumed to be as volatile as RhI3) leaves as fast as its vapour pressure in the model allows at 550 to 625 °C in r²SCAN+rVV10; 525 °C in optB88-vdW. That rate is an upper bound, and the pressure can be several powers of ten off, so any etching, onset or end of growth there is unsure.", "rev-vdW-DF2": 0.0, "r²SCAN+rVV10": 0.0, "optB88-vdW": 0.0, "RPBE": 0.0}, {"member": "CH3CH2I and then H2", "note": "RhCl3 (which is assumed to be as volatile as RhI3) leaves as fast as its vapour pressure in the model allows at 550 to 625 °C in r²SCAN+rVV10; 525 °C in optB88-vdW. That rate is an upper bound, and the pressure can be several powers of ten off, so any etching, onset or end of growth there is unsure.", "optB88-vdW": 200.0}, {"member": "CH3CH2OH", "note": "RhCl3 (which is assumed to be as volatile as RhI3) leaves as fast as its vapour pressure in the model allows at 550 to 625 °C in r²SCAN+rVV10; 525 °C in optB88-vdW. That rate is an upper bound, and the pressure can be several powers of ten off, so any etching, onset or end of growth there is unsure.", "rev-vdW-DF2": 0.0, "r²SCAN+rVV10": 0.0, "optB88-vdW": 0.0, "RPBE": 0.0}, {"member": "CH3OH", "note": "RhCl3 (which is assumed to be as volatile as RhI3) leaves as fast as its vapour pressure in the model allows at 550 to 625 °C in r²SCAN+rVV10; 525 °C in optB88-vdW. That rate is an upper bound, and the pressure can be several powers of ten off, so any etching, onset or end of growth there is unsure. Growth counts as self-limited at 425 to 450 °C in r²SCAN+rVV10, though it's unlimited at a lower temperature. Only thresholds tell the two apart, so it may still rise in step with the dose.", "rev-vdW-DF2": 0.0, "r²SCAN+rVV10": 0.0, "optB88-vdW": 0.0, "RPBE": 0.0}, {"member": "H2", "note": "RhCl3 (which is assumed to be as volatile as RhI3) leaves as fast as its vapour pressure in the model allows at 550 to 625 °C in r²SCAN+rVV10; 525 °C in optB88-vdW. That rate is an upper bound, and the pressure can be several powers of ten off, so any etching, onset or end of growth there is unsure.", "optB88-vdW": 200.0}, {"member": "H2O", "note": "RhCl3 (which is assumed to be as volatile as RhI3) leaves as fast as its vapour pressure in the model allows at 550 to 625 °C in r²SCAN+rVV10; 525 °C in optB88-vdW. That rate is an upper bound, and the pressure can be several powers of ten off, so any etching, onset or end of growth there is unsure. ", "rev-vdW-DF2": 0.0, "r²SCAN+rVV10": 0.0, "optB88-vdW": 0.0, "RPBE": 0.0}, {"member": "H2O2", "note": "RhCl3 (which is assumed to be as volatile as RhI3) leaves as fast as its vapour pressure in the model allows at 550 to 625 °C in r²SCAN+rVV10; 525 °C in optB88-vdW. That rate is an upper bound, and the pressure can be several powers of ten off, so any etching, onset or end of growth there is unsure. Such swings need the model's uniform layer, and may not be real. At 150 to 200 °C in r²SCAN+rVV10 the face grows under a layer of RhCl3*, whose volatility is assumed and whose size is rough, so that growth may be false.", "rev-vdW-DF2": 0.0, "optB88-vdW": 0.0, "RPBE": 0.0}, {"member": "HCHO", "note": "With shared crowding, 150 K. RhCl3 (which is assumed to be as volatile as RhI3) leaves as fast as its vapour pressure in the model allows at 550 to 625 °C in r²SCAN+rVV10; 525 °C in optB88-vdW. That rate is an upper bound, and the pressure can be several powers of ten off, so any etching, onset or end of growth there is unsure.", "r²SCAN+rVV10": 150.0}, {"member": "HCOOH", "note": "With shared crowding, 75 K. RhCl3 (which is assumed to be as volatile as RhI3) leaves as fast as its vapour pressure in the model allows at 550 to 625 °C in r²SCAN+rVV10; 525 °C in optB88-vdW. That rate is an upper bound, and the pressure can be several powers of ten off, so any etching, onset or end of growth there is unsure.", "rev-vdW-DF2": 150.0, "r²SCAN+rVV10": 150.0, "optB88-vdW": 150.0, "RPBE": 0.0}, {"member": "HI and then H2", "note": "With shared crowding, 200 K. At 150 °C rev-vdW-DF2 favours solid RhI3 after HI, by 0.06 eV an atom. The model keeps such atoms on top, for another dose to remove, so a real film may be less pure, or that solid. RhCl3 (which is assumed to be as volatile as RhI3) leaves as fast as its vapour pressure in the model allows at 550 to 625 °C in r²SCAN+rVV10; 525 °C in optB88-vdW. That rate is an upper bound, and the pressure can be several powers of ten off, so any etching, onset or end of growth there is unsure. At 50 °C in rev-vdW-DF2 the face grows under a layer of RhCl3*, whose volatility is assumed and whose size is rough, so that growth may be false."}, {"member": "N2H4", "note": "RhCl3 (which is assumed to be as volatile as RhI3) leaves as fast as its vapour pressure in the model allows at 550 to 625 °C in r²SCAN+rVV10; 525 °C in optB88-vdW. That rate is an upper bound, and the pressure can be several powers of ten off, so any etching, onset or end of growth there is unsure.", "rev-vdW-DF2": 150.0, "r²SCAN+rVV10": 150.0, "RPBE": 0.0}, {"member": "N2O", "note": "RhCl3 (which is assumed to be as volatile as RhI3) leaves as fast as its vapour pressure in the model allows at 550 to 625 °C in r²SCAN+rVV10; 525 °C in optB88-vdW. That rate is an upper bound, and the pressure can be several powers of ten off, so any etching, onset or end of growth there is unsure. ", "rev-vdW-DF2": 0.0, "r²SCAN+rVV10": 0.0, "optB88-vdW": 0.0, "RPBE": 0.0}, {"member": "NH3", "note": "With shared crowding, 0 K. Its outcome depends on steps whose tops weren't found. RhCl3 (which is assumed to be as volatile as RhI3) leaves as fast as its vapour pressure in the model allows at 550 to 625 °C in r²SCAN+rVV10; 525 °C in optB88-vdW. That rate is an upper bound, and the pressure can be several powers of ten off, so any etching, onset or end of growth there is unsure.", "rev-vdW-DF2": 75.0, "r²SCAN+rVV10": 75.0, "RPBE": 0.0}, {"member": "NH3 and then H2", "note": "RhCl3 (which is assumed to be as volatile as RhI3) leaves as fast as its vapour pressure in the model allows at 550 to 625 °C in r²SCAN+rVV10; 525 °C in optB88-vdW. That rate is an upper bound, and the pressure can be several powers of ten off, so any etching, onset or end of growth there is unsure.", "optB88-vdW": 250.0}, {"member": "O2", "note": "That rate is an upper bound, and the pressure can be several powers of ten off, so any etching, onset or end of growth there is unsure. Up to 400 °C the film is etched as RhO2 in only some functionals (375 to 400 °C in RPBE), so that may be their error. At 375 °C that gas's vapour pressure is about 1e-17 Pa in rev-vdW-DF2, 1e-23 Pa in r²SCAN+rVV10, 1e-18 Pa in optB88-vdW and 1e-5 Pa in RPBE.", "rev-vdW-DF2": 0.0, "r²SCAN+rVV10": 0.0, "optB88-vdW": 0.0, "RPBE": 0.0}, {"member": "O2 and then CH3OH", "note": "That rate is an upper bound, and the pressure can be several powers of ten off, so any etching, onset or end of growth there is unsure. Up to 400 °C the film is etched as RhO2 in only some functionals (375 to 400 °C in RPBE), so that may be their error. At 375 °C that gas's vapour pressure is about 1e-17 Pa in rev-vdW-DF2, 1e-23 Pa in r²SCAN+rVV10, 1e-18 Pa in optB88-vdW and 1e-5 Pa in RPBE.", "rev-vdW-DF2": 0.0, "r²SCAN+rVV10": 0.0, "optB88-vdW": 0.0, "RPBE": 0.0}, {"member": "O2 and then H2", "note": "At 250 °C rev-vdW-DF2 favours solid RhO2 after O2, by 0.36 eV an atom. The model keeps such atoms on top, for another dose to remove, so a real film may be less pure, or that solid. That rate is an upper bound, and the pressure can be several powers of ten off, so any etching, onset or end of growth there is unsure. Such swings need the model's uniform layer, and may not be real."}, {"member": "O2 and then NH3", "note": "With shared crowding, 25 K. The model keeps such atoms on top, for another dose to remove, so a real film may be less pure, or that solid. That rate is an upper bound, and the pressure can be several powers of ten off, so any etching, onset or end of growth there is unsure.", "RPBE": 0.0}, {"member": "O3", "note": "That rate is an upper bound, and the pressure can be several powers of ten off, so any etching, onset or end of growth there is unsure.", "rev-vdW-DF2": 0.0, "r²SCAN+rVV10": 0.0, "optB88-vdW": 0.0, "RPBE": 0.0}, {"member": "O3 and then H2", "note": "At 250 °C rev-vdW-DF2 favours solid RhO2 after O3, by 1.26 eV an atom. The model keeps such atoms on top, for another dose to remove, so a real film may be less pure, or that solid. RhCl3 (which is assumed to be as volatile as RhI3) leaves as fast as its vapour pressure in the model allows at 550 to 625 °C in r²SCAN+rVV10; 525 °C in optB88-vdW. That rate is an upper bound, and the pressure can be several powers of ten off, so any etching, onset or end of growth there is unsure. Such swings need the model's uniform layer, and may not be real."}, {"member": "Si2H6", "note": "RhCl3 (which is assumed to be as volatile as RhI3) leaves as fast as its vapour pressure in the model allows at 550 to 625 °C in r²SCAN+rVV10; 525 °C in optB88-vdW. That rate is an upper bound, and the pressure can be several powers of ten off, so any etching, onset or end of growth there is unsure. It may be saturated, since one layer of Si or B can reduce about 70.", "rev-vdW-DF2": 0.0, "r²SCAN+rVV10": 0.0, "optB88-vdW": 0.0, "RPBE": 0.0}, {"member": "SiH4", "note": "RhCl3 (which is assumed to be as volatile as RhI3) leaves as fast as its vapour pressure in the model allows at 550 to 625 °C in r²SCAN+rVV10; 525 °C in optB88-vdW. That rate is an upper bound, and the pressure can be several powers of ten off, so any etching, onset or end of growth there is unsure. It may be saturated, since one layer of Si or B can reduce about 70. Only thresholds tell the two apart, so it may still rise in step with the dose. At 50 °C in RPBE the cycles don't settle, but swing, and their mean is given. Such swings need the model's uniform layer, and may not be real.", "rev-vdW-DF2": 0.0, "r²SCAN+rVV10": 0.0, "optB88-vdW": 0.0, "RPBE": 0.0}, {"member": "Zn(C2H5)2", "note": "RhCl3 (which is assumed to be as volatile as RhI3) or Zn leaves as fast as its vapour pressure in the model allows at 200 to 650 °C in r²SCAN+rVV10; 525 °C in optB88-vdW. That rate is an upper bound, and the pressure can be several powers of ten off, so any etching, onset or end of growth there is unsure. It may be saturated, since one layer of Zn can reduce about 45 of a monohalide. Only thresholds tell the two apart, so it may still rise in step with the dose. Near or below the simulated amounts of CHC*, DFT's layers rebuild the face or react, so their saturation is unsure, and a real face may go on reacting.", "rev-vdW-DF2": 0.0, "r²SCAN+rVV10": 0.0, "optB88-vdW": 0.0, "RPBE": 0.0}, {"member": "chd", "note": "With shared crowding, 0 K. RhCl3 (which is assumed to be as volatile as RhI3) leaves as fast as its vapour pressure in the model allows at 550 to 625 °C in r²SCAN+rVV10; 525 °C in optB88-vdW. That rate is an upper bound, and the pressure can be several powers of ten off, so any etching, onset or end of growth there is unsure. Such swings need the model's uniform layer, and may not be real.", "rev-vdW-DF2": 75.0, "optB88-vdW": 50.0, "RPBE": 0.0}]}]}